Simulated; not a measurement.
{"material": "Pnma BaCu₂Se₂(101) on Fm-3m SrF₂(111)", "family": "junctions of semiconductors and insulators", "design": {"substrate": "SrF2", "film": "BaCu2Se2", "fit": 1}, "method": "One abrupt interface between two stoichiometric slabs in vacuum, at 0 K, with the film strained to the substrate. Indices are on the axes of each space group's standard setting. Each crystal was relaxed beforehand in r²SCAN+rVV10 in VASP. The learned potential PET-MAD ranked its faces and endings, and with D3 chose the arrangement, and but for magnetic metals and some other magnets set the film's thinning and inner displacements and each slab's far face, which DFT holds as they are. r²SCAN+rVV10 in our DFT code (PAW, 480 eV, dipole correction) relaxed up to 6 Å on each side of the interface, and the same atoms of each slab alone, for up to three pairs of endings. The values are those of the pair with the highest work of separation less the cost of its two cuts, which is the potential's less what the bare slabs gain in DFT. Band edges are those of the unstrained bulk crystals in HSE06, plus any spin–orbit shift from r²SCAN in VASP, lined up by the atoms' potentials in each slab's middle, and followed to the interface along any field there.", "check_against_measurements": {"summary": "The valence offsets were compared with published measurements on 103 pairs, whatever face was measured, and the conduction offsets on 40, many of them derived from measured gaps. They were 0.91 and 0.93 eV off (root mean square). Half of the valence offsets were within 0.38 eV, but 19 missed by over 1 eV, and the worst by 3.9 eV. Sorted afterwards, those with a face that is said to be made neutral by a partly filled plane, or with a warning of a field, did no better than predicting no change, and those with a gap of over 6 eV were about 1.2 eV off. The work and the dipole are unchecked. About a fifth of the library was added after this comparison: most of its magnets, ordered alloys and semimetals, every crystal of over 24 atoms, and those with Pr, Nd or a noble gas.", "properties": {"valence offset": {"bar": "missed, with a mean error in a change of 0.92 eV, against a bar of 0.35 and 1.76 for predicting no change", "least_change_taken_as_resolved": "0.95 eV"}, "conduction offset": {"bar": "missed, with a mean error in a change of 0.70 eV, against a bar of 0.35 and 1.42 for predicting no change", "least_change_taken_as_resolved": "0.95 eV"}}}, "known_limit": "Our DFT code often warns that a k-mesh, which is shifted off Γ, lacks the crystal's symmetry. For 107 bulk crystals with that warning, the HSE06 gaps were within 0.1 eV of VASP's. Its effect on the slabs is untested.", "warnings": ["Nothing tests how far the two crystals would react in time, or whether this interface could be grown. Other faces, endings or oxygen contents can give very different values."], "caution": "Some of these results are doubtful; see the notes after them.", "substrate": {"formula": "SrF2", "space_group": "Fm-3m", "lattice_lengths_A": [5.774, 5.774, 5.774], "face": "(111)", "cells_in_the_ending": 1, "outer_planes_before_relaxing": "F, Sr at 0.8 Å, F at 1.7 Å", "on_the_relaxed_bare_face": "each element's outermost atom lies at a depth of 0.0 Å for F and 0.8 Å for Sr", "hse06_gap_eV": 9.07, "r2scan_rvv10_gap_without_spin_orbit_coupling_eV": 7.5, "spin_orbit_coupling_included": true, "bare_ionisation_energy_eV": 9.41, "bare_electron_affinity_eV": 0.33}, "film": {"formula": "BaCu2Se2", "space_group": "Pnma", "lattice_lengths_A": [9.511, 4.175, 10.752], "face": "(101)", "cells_in_the_ending": 1, "outer_planes_before_relaxing": "CuSe, Se at 0.6 Å, BaCu at 1.0 Å, BaCu at 1.8 Å", "on_the_relaxed_bare_face": "each element's outermost atom lies at a depth of 0.0 Å for Se, 0.9 Å for Cu and 1.2 Å for Ba", "note": "The lattice lengths are the unstrained crystal's, and the bare levels the strained film's.", "hse06_gap_eV": 1.69, "r2scan_rvv10_gap_without_spin_orbit_coupling_eV": 1.0, "spin_orbit_coupling_included": true, "bare_ionisation_energy_eV": 5.1, "bare_electron_affinity_eV": 3.41}, "fit": "1 cell of BaCu₂Se₂(101) on 4 of SrF₂(111), with [010] along [10-1], in 57.7 Å² and 152 atoms; the film is strained by −1.5% and −2.2% in the plane and +1.8% along its normal", "values": {"valence_offset_eV": 5.98, "conduction_offset_eV": -1.4, "work_of_separation_J_per_m2": 0.62, "shortest_distance_across_A": 2.39, "interface_dipole_eV": 1.67, "alignment": "straddling (type I), with the lower conduction edge in BaCu₂Se₂ and the higher valence edge in BaCu₂Se₂"}, "standard_errors": {}, "definitions": {"valence_offset_eV": "The film's valence edge less the substrate's.", "conduction_offset_eV": "The film's conduction edge less the substrate's.", "work_of_separation_J_per_m2": "The energy to part the interface into two relaxed slabs, with the film still strained.", "shortest_distance_across_A": "The shortest distance between an atom of the substrate and one of the film.", "interface_dipole_eV": "How far joining raises the film's levels against the substrate's, from where a common vacuum level puts them."}, "search": ["the learned potential PET-MAD, with D3's dispersion, relaxed 48 placings of 3 pairs of endings, and has a work of separation of 0.73 J/m² for this one", "SrF₂ ends, before relaxing and in one cell of its face, in F, Sr at 0.8 Å, F at 1.7 Å", "BaCu₂Se₂ ends, before relaxing and in one cell of its face, in CuSe, Se at 0.6 Å, BaCu at 1.0 Å, BaCu at 1.8 Å"], "other_endings": ["in the same DFT with BaCu₂Se₂ ending in Se, BaCu at 1.3 Å, CuSe at 2.2 Å, which ranks 0.13 J/m² behind: valence offset +5.36 eV, conduction offset −2.02 eV, dipole +0.90 eV and work of separation 0.54 J/m², with a bare ionisation energy of 4.94 eV for BaCu₂Se₂ and Cu–F nearest across (its joined cell's furthest atom, of F, moved 2.10 Å; less sure, for a rearranged joined cell)", "in the same DFT with BaCu₂Se₂ ending in Se, CuSe at 0.4 Å, Ba at 0.8 Å, Cu at 1.1 Å, which ranks 0.13 J/m² behind: valence offset +5.78 eV, conduction offset −1.60 eV, dipole +1.12 eV and work of separation 0.50 J/m², with a bare ionisation energy of 4.75 eV for BaCu₂Se₂ and Cu–F nearest across (its joined cell's furthest atom, of F, moved 1.97 Å; less sure, for a rearranged joined cell)"], "bonding": "shortest distance across 2.39 Å (Cu–F, the film's atom first); contacts within 1.17 times their covalent radii and 0.7 Å of both atoms' shortest: Ba–F 8.7 per nm² at 2.51–3.03 Å, Se–Sr 10.4 per nm² at 3.04–3.29 Å, Cu–Sr 1.7 per nm² at 3.29 Å", "structure": {"cell_A": [[4.083, 0.0, 0.0], [0.0, 14.143, 0.0], [0.0, 0.0, 61.44]], "symbols": "F Sr F F Sr F F Sr F F Sr F F Sr F F Sr F F Sr F F Sr F F Sr F F Sr F F Sr F F Sr F F Sr F F Sr F F Sr F F Sr F F Sr F F Sr F F Sr F F Sr F F Sr F F Sr F F Sr F F Sr F Se Se Cu Ba Cu Cu Ba Cu Se Se Se Cu Se Ba Cu Cu Ba Se Cu Se Se Se Cu Ba Cu Cu Ba Cu Se Se Se Cu Se Ba Cu Cu Ba Se Cu Se Se Se Cu Ba Cu Cu Ba Cu Se Se Se Cu Se Ba Cu Cu Ba Se Cu Se Se Se Cu Ba Cu Cu Ba Cu Se Se Se Cu Se Ba Cu Cu Ba Se Cu Se", "substrate_atoms": 72, "positions_from_the_learned_potential_A": [[0.0, 0.0, 6.55], [2.04, 1.18, 7.36], [0.0, 2.36, 8.2], [2.04, 1.18, 9.84], [4.08, 2.36, 10.68], [0.0, 0.0, 11.52], [0.0, 2.36, 13.18], [0.0, 0.0, 14.02], [2.04, 1.18, 14.85], [0.0, 0.0, 16.52], [2.04, 1.18, 17.35], [0.0, 2.36, 18.18], [2.04, 1.18, 19.85], [4.08, 2.33, 20.64], [4.08, 14.09, 21.55], [0.0, 2.2, 23.17], [4.08, 14.07, 24.03], [0.01, 5.19, 26.99], [2.05, 3.54, 6.55], [0.0, 4.71, 7.36], [2.05, 5.89, 8.2], [0.0, 4.72, 9.84], [2.04, 5.89, 10.68], [2.04, 3.54, 11.52], [2.04, 5.89, 13.18], [2.04, 3.54, 14.02], [0.0, 4.71, 14.85], [2.04, 3.54, 16.52], [0.0, 4.71, 17.35], [2.04, 5.89, 18.18], [0.0, 4.71, 19.85], [2.04, 5.91, 20.62], [2.04, 3.54, 21.47], [2.04, 6.03, 23.12], [2.04, 3.62, 23.85], [0.0, 4.67, 24.38], [0.0, 7.07, 6.55], [2.04, 8.25, 7.36], [0.0, 9.43, 8.2], [2.04, 8.25, 9.84], [4.08, 9.43, 10.68], [0.0, 7.07, 11.52], [0.0, 9.43, 13.18], [0.0, 7.07, 14.02], [2.04, 8.25, 14.85], [0.0, 7.07, 16.52], [2.04, 8.25, 17.35], [0.0, 9.43, 18.18], [2.04, 8.25, 19.85], [4.08, 9.43, 20.67], [0.0, 7.09, 21.5], [0.0, 9.37, 23.27], [0.0, 7.0, 23.97], [2.04, 11.83, 26.6], [2.05, 10.61, 6.55], [0.0, 11.79, 7.36], [2.05, 12.96, 8.2], [0.0, 11.79, 9.84], [2.04, 12.96, 10.68], [2.04, 10.61, 11.52], [2.04, 12.96, 13.18], [2.04, 10.61, 14.02], [0.0, 11.79, 14.85], [2.04, 10.61, 16.52], [0.0, 11.79, 17.35], [2.04, 12.96, 18.18], [0.0, 11.79, 19.85], [2.04, 12.96, 20.64], [2.04, 10.63, 21.58], [2.04, 13.06, 23.24], [2.04, 10.69, 24.04], [0.0, 11.74, 24.79], [0.0, 8.25, 54.89], [2.04, 1.81, 54.57], [2.04, 7.33, 54.17], [4.08, 4.28, 54.01], [2.04, 13.88, 53.4], [4.08, 1.22, 53.29], [2.04, 10.31, 53.0], [4.08, 7.48, 52.55], [0.0, 12.86, 52.55], [2.04, 6.02, 52.1], [0.0, 2.65, 51.26], [2.04, 3.88, 51.01], [0.0, 9.18, 50.79], [2.04, 0.46, 50.27], [0.0, 11.7, 50.35], [2.04, 9.19, 49.47], [4.08, 6.29, 49.45], [2.04, 11.71, 48.99], [0.0, 2.81, 48.67], [2.04, 4.07, 48.44], [4.08, 0.61, 47.63], [2.04, 7.94, 47.35], [2.04, 13.4, 47.14], [4.08, 10.54, 46.84], [2.04, 5.61, 46.51], [4.08, 7.35, 46.01], [2.04, 2.42, 45.68], [4.08, 13.7, 45.37], [0.0, 5.03, 45.16], [2.04, 12.36, 44.88], [0.0, 8.9, 44.07], [2.04, 10.15, 43.84], [0.0, 1.25, 43.52], [2.04, 6.68, 43.07], [0.0, 3.77, 43.05], [2.04, 1.26, 42.21], [4.08, 12.5, 42.19], [2.04, 3.78, 41.73], [0.0, 9.02, 41.42], [2.04, 10.28, 41.19], [4.08, 6.82, 40.38], [2.04, 0.0, 40.09], [2.04, 5.47, 39.89], [4.08, 2.61, 39.58], [2.04, 11.82, 39.25], [4.08, 13.56, 38.75], [2.04, 8.63, 38.43], [4.08, 5.76, 38.12], [0.0, 11.24, 37.9], [2.04, 4.43, 37.62], [0.0, 0.96, 36.81], [2.04, 2.22, 36.59], [0.0, 7.46, 36.27], [2.04, 12.88, 35.81], [0.0, 9.98, 35.79], [2.04, 7.47, 34.96], [4.08, 4.56, 34.94], [2.04, 9.99, 34.48], [0.0, 1.09, 34.16], [2.04, 2.34, 33.93], [4.08, 13.03, 33.12], [2.04, 6.21, 32.84], [2.04, 11.68, 32.64], [4.08, 8.82, 32.33], [2.04, 3.88, 31.97], [4.08, 5.52, 31.57], [2.04, 0.73, 31.18], [0.0, 11.88, 30.87], [0.0, 3.29, 30.61], [2.04, 10.59, 30.36], [4.06, 7.14, 29.61], [2.02, 8.32, 29.61], [4.08, 13.6, 29.06], [2.05, 4.79, 28.34], [4.08, 1.01, 27.15], [2.04, 13.88, 27.83], [4.08, 10.72, 27.54], [2.04, 1.55, 26.13], [0.02, 7.49, 27.23], [2.06, 8.22, 26.18]], "relaxed_positions_A": [[0.0, 0.0, 6.55], [2.04, 1.18, 7.36], [0.0, 2.36, 8.2], [2.04, 1.18, 9.84], [4.08, 2.36, 10.68], [0.0, 0.0, 11.52], [0.0, 2.36, 13.18], [0.0, 0.0, 14.02], [2.04, 1.18, 14.85], [0.0, 0.0, 16.52], [2.04, 1.18, 17.35], [0.0, 2.36, 18.18], [2.04, 1.18, 19.85], [4.08, 2.34, 20.68], [4.08, 14.1, 21.53], [0.0, 2.2, 23.15], [4.08, 14.09, 24.07], [-0.0, 5.09, 26.92], [2.05, 3.54, 6.55], [0.0, 4.71, 7.36], [2.05, 5.89, 8.2], [0.0, 4.72, 9.84], [2.04, 5.89, 10.68], [2.04, 3.54, 11.52], [2.04, 5.89, 13.18], [2.04, 3.54, 14.02], [0.0, 4.71, 14.85], [2.04, 3.54, 16.52], [0.0, 4.71, 17.35], [2.04, 5.89, 18.18], [0.0, 4.71, 19.85], [2.04, 5.91, 20.66], [2.04, 3.54, 21.47], [2.04, 6.08, 23.11], [2.04, 3.63, 23.88], [0.0, 4.7, 24.24], [0.0, 7.07, 6.55], [2.04, 8.25, 7.36], [0.0, 9.43, 8.2], [2.04, 8.25, 9.84], [4.08, 9.43, 10.68], [0.0, 7.07, 11.52], [0.0, 9.43, 13.18], [0.0, 7.07, 14.02], [2.04, 8.25, 14.85], [0.0, 7.07, 16.52], [2.04, 8.25, 17.35], [0.0, 9.43, 18.18], [2.04, 8.25, 19.85], [4.08, 9.43, 20.71], [0.0, 7.09, 21.47], [0.0, 9.37, 23.22], [0.0, 7.03, 23.99], [2.04, 11.69, 26.46], [2.05, 10.61, 6.55], [0.0, 11.79, 7.36], [2.05, 12.96, 8.2], [0.0, 11.79, 9.84], [2.04, 12.96, 10.68], [2.04, 10.61, 11.52], [2.04, 12.96, 13.18], [2.04, 10.61, 14.02], [0.0, 11.79, 14.85], [2.04, 10.61, 16.52], [0.0, 11.79, 17.35], [2.04, 12.96, 18.18], [0.0, 11.79, 19.85], [2.04, 12.97, 20.69], [2.04, 10.63, 21.57], [2.04, 13.09, 23.22], [2.04, 10.7, 24.07], [-0.0, 11.75, 24.69], [0.0, 8.21, 54.86], [2.04, 1.76, 54.54], [2.04, 7.28, 54.14], [4.08, 4.24, 53.98], [2.04, 13.84, 53.37], [4.08, 1.18, 53.26], [2.04, 10.27, 52.98], [4.08, 7.43, 52.52], [0.0, 12.81, 52.52], [2.04, 5.98, 52.08], [0.0, 2.61, 51.23], [2.04, 3.84, 50.98], [0.0, 9.13, 50.76], [2.04, 0.42, 50.24], [0.0, 11.66, 50.32], [2.04, 9.15, 49.44], [4.08, 6.24, 49.42], [2.04, 11.67, 48.96], [0.0, 2.77, 48.65], [2.04, 4.03, 48.41], [4.08, 0.57, 47.61], [2.04, 7.89, 47.32], [2.04, 13.36, 47.12], [4.08, 10.5, 46.81], [2.04, 5.57, 46.48], [4.08, 7.31, 45.98], [2.04, 2.38, 45.65], [4.08, 13.66, 45.34], [-0.0, 4.98, 45.13], [2.04, 12.32, 44.85], [-0.0, 8.86, 44.04], [2.04, 10.11, 43.82], [0.0, 1.21, 43.49], [2.04, 6.63, 43.04], [0.0, 3.73, 43.02], [2.04, 1.21, 42.18], [4.08, 12.45, 42.16], [2.04, 3.73, 41.7], [0.0, 8.98, 41.39], [2.04, 10.23, 41.16], [4.08, 6.78, 40.35], [2.04, -0.04, 40.06], [2.04, 5.43, 39.86], [4.08, 2.57, 39.55], [2.04, 11.78, 39.22], [4.08, 13.52, 38.73], [2.04, 8.59, 38.4], [4.08, 5.72, 38.09], [-0.0, 11.19, 37.88], [2.04, 4.38, 37.59], [-0.0, 0.92, 36.79], [2.04, 2.18, 36.56], [0.0, 7.42, 36.24], [2.04, 12.84, 35.79], [0.0, 9.94, 35.76], [2.04, 7.42, 34.93], [4.08, 4.52, 34.91], [2.04, 9.94, 34.45], [0.0, 1.04, 34.14], [2.04, 2.3, 33.9], [4.08, 12.98, 33.1], [2.04, 6.17, 32.81], [2.04, 11.64, 32.61], [4.08, 8.77, 32.3], [2.04, 3.86, 31.93], [4.08, 5.42, 31.54], [2.04, 0.67, 31.18], [-0.0, 11.84, 30.88], [-0.0, 3.21, 30.56], [2.04, 10.56, 30.31], [4.08, 7.09, 29.59], [2.04, 8.27, 29.54], [4.08, 13.56, 29.01], [2.04, 4.73, 28.33], [4.08, 1.05, 27.17], [2.04, 13.95, 27.84], [4.08, 10.7, 27.54], [2.04, 1.55, 26.09], [0.0, 7.46, 27.24], [2.04, 8.18, 26.15]], "largest_force_eV_per_A": 0.062}, "notes_on_the_results": {"warnings": ["The joined cell has rearranged, moving an atom of F in SrF₂ by 4.9 Å and an atom of Cu in BaCu₂Se₂ by 1.6 Å, and another search could end elsewhere.", "The crystals have begun to react or mix, and the values include that. These atoms have lost at least half of their shortest bonds to their own crystal, and are bonded to the other: 2 F of SrF₂ (from Sr to Ba)."]}, "run_times": ["structure search with the learned potential PET-MAD and D3 (152 atoms): 434 s on 16 vCPUs (AMD EPYC).", "r²SCAN+rVV10 potentials and edges of a bulk crystal in our DFT code, 2 runs (3 to 20 atoms): 8 to 10 s each on 16 vCPUs (AMD EPYC, Intel Xeon).", "HSE06 band edges of a bulk crystal in our DFT code (3 atoms): 9 s on 16 vCPUs (Intel Xeon).", "HSE06 band edges of a bulk crystal in our DFT code (20 atoms): 23 s on 60 vCPUs (AMD EPYC).", "r²SCAN+rVV10 relaxation of a slab in our DFT code, 7 runs (72 to 152 atoms): 46 to 2,187 s each on 16 vCPUs (AMD EPYC).", "r²SCAN+rVV10 single point of a slab in our DFT code, 7 runs (72 to 152 atoms): 54 to 501 s each on 16 vCPUs (AMD EPYC, Intel Xeon)."]}